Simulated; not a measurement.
{"property": "segregation of a dopant, solute or vacancy to a planar fault", "host": "GaP", "host_structure": "zinc-blende", "fault": "intrinsic stacking fault on (1 1 1)", "guest": "C on a site of Ga, at a charge of +1", "series": ["Guests on sites of Ga at the intrinsic stacking fault on (1 1 1) in zinc-blende GaP"], "definition": "A segregation energy is that of the cell with the guest at a site, less that with it at the reference, 12.2 Å from the fault's middle. A negative one means that the fault binds the guest. The cell has a uniform background of opposite charge, and no free carriers. The record is for this charge alone, which needn't be the stable one. The fault is polar: in r²SCAN an electron's potential energy steps by −0.003 eV across it, as the height rises towards the cation face. So a positive guest lies 0.003 eV higher anywhere above the fault, until free carriers screen the step. Its energies are shifted to count from the crystal on the other side, with the repeated cell's own field taken out. Every method takes r²SCAN's step, so they agree more than they otherwise would. ", "method": "r²SCAN in VASP 6.6.1, with plane waves and PAW, in a fixed periodic cell of 192 sites, in which the faults lie 25 Å apart and the guest 13.4 Å from its images. The learned potential PET-MAD, which knows no charge, relaxed 24 starts, with the guest or its neighbours pushed off each site. r²SCAN relaxed every atom, from each ideal site, shaken and without symmetry. It took the PAW files P, Ga and C, and our own optimiser moved the atoms. Any Bader charges are critic2's, on VASP's grid, and any moments are within the PAW spheres. The plane waves had a cutoff of 500 eV, with Gaussian smearing of 0.01 eV, and energies are taken to zero width. The k-mesh was 2×2×1, shifted off Γ. Each final structure was run with and without spin, unless it had closed shells and a gap of over 0.4 eV, and the lower state kept. HSE06 and PBEsol repeated the main sites as single points on r²SCAN's structures, at 500 and 500 eV. The structures were scaled by 1.001 for PBEsol, which brings the pure host to that functional's own volume. HSE06 began from r²SCAN's spin, at the one k-point (¼, ¼, ¼) and with a coarser grid for the orbitals, and its energies add r²SCAN's change from those to its own mesh and grid. There is no spin–orbit coupling, and no vibration or temperature. Neighbours are listed out to 2.89 Å, or to 1.22 times the nearest one's distance if that is more. The clean fault's and the perfect crystal's values are from smaller cells, with their own meshes and cutoffs. VASP's warning BRMIX is harmless where it comes from starting a charged cell with neutral atoms' densities.", "known_errors": "No segregation energy has been checked against a measurement. Wider or longer cells moved ten guests' energies by 0.003 eV (3%) on average, and at most by 0.019. A search with about three times the starts, and harder shakes, changed one of 32 cases drawn at random by over 0.01 eV: an interstitial H, by 0.08. None of those guests had a lone pair. Any checks and tests that are quoted were made in another program, our DFT code, on like cells. On 33 cases in semiconductors, the two programs' segregation energies differed on average by 0.005 eV (2%) in r²SCAN and 0.004 (2%) in HSE06, and at most by 0.04 of 1.5 eV.", "segregation_energy_on_the_site_nearest_the_fault's_middle_eV": {"r2SCAN": 0.023, "HSE06": 0.016, "PBEsol": 0.011}, "agreement": "The methods agree on the sign. They span 0.012, or 72% of their mean size.", "lowest_site_near_the_fault": {"height_ang": 3.57, "segregation_energy_eV": {"r2SCAN": -0.027, "HSE06": -0.03, "PBEsol": -0.028}}, "sites": [{"height_ang": 0.4, "segregation_energy_eV": {"r2SCAN": 0.023, "HSE06": 0.016, "PBEsol": 0.011}, "r2SCAN": {"without_the_guest": {"stacking": "hexagonal", "neighbours_ang": "3 P at 2.369, 1 P at 2.377"}, "neighbours_ang": "3 P at 1.984, 1 P at 2.016", "move_off_the_site_ang": 0.03, "bader_charge_e": -1.0, "gap_on_a_mesh_that_misses_the_band_edges_eV": 1.38}}, {"height_ang": -2.78, "segregation_energy_eV": {"r2SCAN": 0.077, "HSE06": 0.073, "PBEsol": 0.066}, "r2SCAN": {"without_the_guest": {"stacking": "hexagonal", "neighbours_ang": "3 P at 2.369, 1 P at 2.377"}, "neighbours_ang": "3 P at 1.988, 1 P at 2.018", "move_off_the_site_ang": 0.02, "bader_charge_e": -1.0, "gap_on_a_mesh_that_misses_the_band_edges_eV": 1.42}}, {"height_ang": 3.57, "segregation_energy_eV": {"r2SCAN": -0.027, "HSE06": -0.03, "PBEsol": -0.028}, "r2SCAN": {"without_the_guest": {"stacking": "cubic", "neighbours_ang": "4 P at 2.368"}, "neighbours_ang": "4 P at 1.989", "move_off_the_site_ang": 0.01, "bader_charge_e": -1.0, "gap_on_a_mesh_that_misses_the_band_edges_eV": 1.41}}, {"height_ang": -5.94, "segregation_energy_eV": {"r2SCAN": 0.023}, "r2SCAN": {"without_the_guest": {"stacking": "cubic", "neighbours_ang": "4 P at 2.367"}, "neighbours_ang": "4 P at 1.992", "move_off_the_site_ang": 0.01, "bader_charge_e": -1.0, "gap_on_a_mesh_that_misses_the_band_edges_eV": 1.41}}, {"height_ang": 9.88, "segregation_energy_eV": {"r2SCAN": 0.004}, "r2SCAN": {"without_the_guest": {"stacking": "cubic", "neighbours_ang": "4 P at 2.367"}, "neighbours_ang": "1 P at 1.986, 3 P at 1.993", "move_off_the_site_ang": 0.0, "bader_charge_e": -1.0, "gap_on_a_mesh_that_misses_the_band_edges_eV": 1.39}}, {"height_ang": -12.25, "role": "the reference", "stands_at_eV": 0.0, "r2SCAN": {"without_the_guest": {"stacking": "cubic", "neighbours_ang": "4 P at 2.367"}, "neighbours_ang": "2 P at 1.990, 2 P at 1.993", "move_off_the_site_ang": 0.0, "bader_charge_e": -1.0, "gap_on_a_mesh_that_misses_the_band_edges_eV": 1.38}}], "clean_fault_r2SCAN": {"energy_mJ_per_m2": 45.1, "expansion_along_the_normal_ang": 0.031, "volume_for_each_site_ang3": 20.44}, "perfect_crystal_r2SCAN": {"space_group": "F-43m (216)", "unstrained_cell_to_which_the_indices_refer": {"a_ang": 5.466, "b_ang": 5.466, "c_ang": 5.466, "alpha": 90.0, "beta": 90.0, "gamma": 90.0}, "bulk_modulus_at_fixed_shape_and_sites_GPa": 91, "unstrained_gap_on_its_own_denser_mesh_eV": 1.9}, "structures_r2SCAN": {"about": "The atoms are those nearest the guest, in Å from it, with z along the fault's normal.", "cell_ang": [[11.596, -6.695, 0.0], [0.0, 13.39, 0.0], [0.0, 0.0, 25.28]], "at_a_height_of_0.4_ang": ["C 0.000 0.000 0.000", "P -1.622 -0.935 -0.655", "P 1.623 -0.935 -0.655", "P 0.000 1.874 -0.655", "P 0.001 0.002 2.016", "Ga -1.862 -1.073 -3.102", "Ga 1.864 -1.074 -3.102", "Ga 0.001 2.154 -3.101", "Ga -1.844 -3.296 0.050", "Ga 1.845 -3.296 0.050", "Ga -3.777 0.053 0.049", "Ga 1.933 3.247 0.049", "Ga 3.778 0.053 0.049", "Ga -1.933 3.248 0.049", "Ga -1.913 -1.103 3.088", "Ga 1.915 -1.104 3.088", "Ga 0.000 2.212 3.088", "P 0.001 0.002 -4.015"], "at_the_reference": ["C 0.000 0.000 0.000", "P -0.001 0.001 1.988", "P 1.626 0.941 -0.664", "P -0.001 -1.879 -0.665", "P -1.627 0.940 -0.664", "Ga 1.914 -1.104 3.054", "Ga -1.916 -1.104 3.054", "Ga -0.001 2.212 3.054", "Ga 1.854 1.071 -3.104", "Ga -0.001 -2.142 -3.105", "Ga -1.856 1.071 -3.104", "Ga 3.779 -0.040 0.024", "Ga 1.924 -3.252 0.024", "Ga -1.926 -3.252 0.024", "Ga -3.780 -0.040 0.024", "Ga 1.854 3.295 0.024", "Ga -1.856 3.295 0.024"]}, "run_times": ["r²SCAN relaxation of the perfect crystal, in VASP (2 atoms): 101 s on 16 vCPUs (AMD EPYC).", "r²SCAN relaxation of a fault, with single points of it and of the perfect crystal, in VASP, 2 runs (16 to 28 atoms): 379 to 705 s each on 32 vCPUs (AMD EPYC).", "a search of a guest's sites and forms on the learned potential PET-MAD (192 atoms): 103 s on 16 vCPUs (AMD EPYC).", "r²SCAN runs of the wide cell without a guest, in VASP, 2 runs (192 atoms): 1,964 to 2,044 s each on 32 vCPUs (AMD EPYC).", "r²SCAN relaxation and single point of a guest at one site, in VASP, 6 runs (192 atoms): 3,637 to 5,838 s each on 32 vCPUs (AMD EPYC, Intel Xeon).", "HSE06 single points on r²SCAN's structures, in VASP, 4 runs (192 atoms): 2,867 to 3,235 s each on 32 vCPUs (AMD EPYC).", "PBEsol search for the perfect crystal's volume, in VASP (2 atoms): 11 s on 16 vCPUs (AMD EPYC).", "PBEsol single points on r²SCAN's structures, in VASP, 4 runs (192 atoms): 340 to 541 s each on 32 vCPUs (AMD EPYC, Intel Xeon)."]}